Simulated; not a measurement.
{"reaction": "Ti(CH3)Cl3 + Si2Cl6 → Ti(SiCl3)(CH3)Cl2 + SiCl4", "what": "Silylation in the gas: Cl on Ti changes places with SiCl3 on the Si of Si2Cl6.", "about": "One reaction of two uncharged molecules in the gas. The first is a precursor for atomic layer or chemical vapour deposition, a fragment of one or the product of its earlier exchanges, and the other a co-reactant, etchant, by-product or radical that it may meet. Such reactions run where doses overlap, and are only analogues of those on a surface. The reaction was listed by rule, so the same pair may react faster in another way, and its molecules may never have been made. Each is taken as a monomer, though some, such as BH3 and many of Al's, dimerise. Formulas show which atoms are joined, and no multiple bonds.", "method": {"program": "PySCF 2.15.1, in Gaussian basis sets with density fitting. Elements beyond Kr have scalar-relativistic core potentials, and lighter ones no relativity.", "search": "The learned potential OrbMol-v2 searched each molecule's shapes, conformers and spins. It sought the path from random guesses with the bonds half made, and by drawing the free molecules together, and followed each saddle down on both sides. Isomers of one complex are taken to interconvert freely.", "structures": "The lowest few forms of each molecule and the lowest path's saddles were relaxed in ωB97X-D3(BJ), in def2-TZVP with def2-SVP on C and H. So were that path's intermediates, and the reactants' complex and the deepest one where the potential binds them by over 34 kJ/mol, in one whole spin. That functional also gave the harmonic vibrations (by finite differences), the dipoles, the Mayer bond orders and the Hirshfeld charges, whose free atoms are spherical, spin-restricted Hartree–Fock ones.", "energies": "Single points on those structures in def2-TZVPD, with no counterpoise correction. ωB97M-V is the main method, and each molecule has the spin that is lowest in it. Open shells are unrestricted, and so is a singlet saddle, pair's complex or molecule with a partly filled d shell, where ωB97X-D3(BJ) finds that lower. Those states were tested for stability only in that functional, from which the others start. The d⁰ molecules of Cr, Ru and Os were tested too, unless a doubt says otherwise, but are taken as open shells only where all four functionals prefer that by 8 kJ/mol or more, since exact exchange favours it. Other singlet molecules are restricted and untested. r²SCAN has no exact exchange, and usually puts barriers too low. Spin–orbit coupling is left out, but for the levels of free O, OH and halogen atoms, which are from separate first-order PBE0 runs in our DFT code.", "CCSD(T)": "On restricted Hartree–Fock orbitals with a frozen core, in def2-TZVPP, plus MP2's change on going to def2-QZVPP. It isn't extrapolated to a complete basis. Transition metals' outer s and p shells, and the d shells of Ga to Br and In to I, are correlated in these valence bases with no counterpoise correction, which overbinds their saddles and complexes (by up to 26 kJ/mol, or 39%, in a few tests in MP2).", "thermal_terms": "Ideal gases at 1 bar, of rigid rotors with unscaled harmonic vibrations, each in one conformer. The entropy of modes under about 100 cm⁻¹ is damped by Grimme's formula. All the methods share these terms.", "rates": "Transition-state theory from the free reactants over each saddle, with Eckart's tunnelling. That is in series with their meeting, as hard spheres 5 Å across, and with the products' parting, by detailed balance with such a meeting (or for a single product, with its falling apart at kT/h). They're forward rates, in the limit of high pressure, with any complex in a steady state. An error of 10 kJ/mol changes one eightfold at 300 °C. The shared entropies' error can be tenfold too, and isn't in the spread."}, "known_errors": ["Against measurements on small molecules, ωB97M-V missed three of our five marks. Its reaction enthalpies are off by 7 kJ/mol on average (8%) in 27 cases with no transition metal, which passed, and by 20 (24%) in 14 with one, which missed. Its 16 rates of abstraction are off threefold on average, which passed. Its 12 other rates are off twentyfold, and their changes between like cases by 106%, which missed. The worst are its only two of transition metals: Ti(NMe2)4 with NH3 is ten million times too slow, for no known reason, and Fe(CO)4 with H2, which changes spin, 20,000 times too fast. Its 20 activation energies are off by 7 kJ/mol (42%), which missed. In that order CCSD(T), which lacks that Ti case, is off by 6%, 16%, elevenfold, eightfold and 21%. Four more cases have no calculated rate. Nearly all the rates are of silanes and germanes, and none is of Mo, W, Ru, Rh or Ir, nor of an exchange between centres, a silylation, an addition to an oxo or a transfer of O.", "In 47 random cases with a rate, most of them small, a separate search from other random starts gave one over ten times higher in 1 (2%), by 300,000 times, and over ten times lower in 2.", "DFT refines only the potential's lowest saddle for a stage, unless that fails. "], "molecules": {"Ti(CH3)Cl3": {"spin": "singlet", "reacting_bonds": ["Ti–Cl 2.17 Å, order 1.15"], "dipole_D": 1.74, "symmetry_number": 3}, "Si2Cl6": {"spin": "singlet", "reacting_bonds": ["Si–Si 2.31 Å, order 0.90"], "charges_e": ["Si +0.24"], "dipole_D": 0.0, "symmetry_number": 6}, "Ti(SiCl3)(CH3)Cl2": {"spin": "singlet", "reacting_bonds": ["Ti–Si 2.51 Å, order 0.90"], "dipole_D": 2.7, "symmetry_number": 1}, "SiCl4": {"spin": "singlet", "reacting_bonds": ["Si–Cl 2.02 Å, order 1.25"], "charges_e": ["Si +0.34"], "dipole_D": 0.01, "symmetry_number": 12}}, "reaction_enthalpy_at_298_K_kJ_mol": {"ωB97M-V": 76.4, "PW6B95-D3(BJ)": 85.1, "PBE0-D3(BJ)": 89.1, "r²SCAN-D4": 97.7, "CCSD(T)": 89.4, "range": "21.3 kJ/mol, 24% of their mean size", "signs": "agree"}, "of_which_zero_point_kJ_mol": -3.1, "reaction_entropy_at_298_K_J_mol_K": 11.8, "ωB97M-V_reaction_free_energy_at_1_bar_kJ_mol": {"100 °C": 72.5, "200 °C": 72.0, "300 °C": 71.5, "400 °C": 71.2}, "paths": [{"whole_spin": "singlet", "tries": 128, "path": "The lowest found. A lower one may exist.", "stages": [{"imaginary_mode_cm-1": "150i", "enthalpy_over_the_free_reactants_at_298_K_kJ_mol": {"ωB97M-V": 205.5, "PW6B95-D3(BJ)": 183.8, "PBE0-D3(BJ)": 200.1, "r²SCAN-D4": 213.7, "range": "29.9 kJ/mol, 15% of their mean size", "signs": "agree"}, "of_which_zero_point_kJ_mol": 2.9, "entropy_at_298_K_J_mol_K": -194.3, "parting": ["Ti–Cl 2.60 Å, order 0.41", "Si–Si 2.86 Å, order 0.34"], "forming": ["Ti–Si 2.67 Å, order 0.49", "Si–Cl 2.14 Å, order 0.91"], "other_bonds_between_the_two": ["Ti–Cl 2.50 Å, order 0.51"], "charge_on_the_first_reactants_atoms_e": -0.02, "structure_Å": "Ti 0.00 0.00 0.00; C -1.35 0.11 -1.54; H -2.12 0.84 -1.25; H -1.79 -0.89 -1.67; H -0.84 0.43 -2.46; Cl 0.36 2.41 -0.91; Cl -0.59 -1.97 0.74; Cl 1.92 -0.51 -0.92; Cl 0.85 2.89 3.46; Si 0.83 1.32 2.17; Cl -1.32 1.05 1.83; Cl 1.38 -0.31 3.26; Si 2.29 2.47 0.00; Cl 3.36 2.55 -1.73; Cl 2.20 4.35 0.78; Cl 3.65 1.50 1.23"}]}], "rates": {"°C": [100, 200, 300, 400], "log10_rate_constant_cm3_per_molecule_and_s": {"ωB97M-V": [-45.4, -39.2, -35.1, -32.2], "PW6B95-D3(BJ)": [-42.3, -36.8, -33.1, -30.5], "PBE0-D3(BJ)": [-44.6, -38.6, -34.6, -31.7], "r²SCAN-D4": [-46.5, -40.1, -35.8, -32.8], "range": [4.2, 3.3, 2.7, 2.3]}, "ωB97M-V_log10_chance_per_collision": [-35.7, -29.5, -25.5, -22.6], "ωB97M-V_limited_at_300_°C_by": "a saddle", "ωB97M-V_tunnelling_factor_at_the_highest_saddle": [1.0, 1.0, 1.0, 1.0]}, "run_times": ["search over shapes, conformers and spins, with the learned potential OrbMol-v2, 4 runs (5 to 11 atoms): 10 to 31 s each on 4 vCPUs (AMD EPYC, Intel Xeon).", "ωB97X-D3(BJ) relaxations and vibrations, and single points in four functionals, in PySCF, 4 runs (5 to 11 atoms): 105 to 1,223 s each on 8 vCPUs (AMD EPYC).", "search for a reaction's path, with the learned potential OrbMol-v2, 2 runs (16 atoms): 360 to 515 s each on 16 vCPUs (AMD EPYC, Intel Xeon).", "ωB97X-D3(BJ) saddle search and vibrations, and single points in four functionals, in PySCF (16 atoms): 5,847 s on 32 vCPUs (AMD EPYC).", "CCSD(T) in a triple-zeta basis, and MP2 in that and a quadruple-zeta one, in PySCF, 2 runs (5 to 8 atoms): 164 to 796 s each on 8 vCPUs (AMD EPYC).", "CCSD(T) in a triple-zeta basis, and MP2 in that and a quadruple-zeta one, in PySCF, 2 runs (8 to 11 atoms): 1,452 to 3,302 s each on 16 vCPUs (AMD EPYC)."]}